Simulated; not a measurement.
{"property": "wetting of a surface by a metal: the energies of its first pseudomorphic layers", "metal": "Nb", "substrate": "bare TiC(100)", "series": ["Whole layers on bare TiC(100), by the metal", "Whole layers of Nb, by the substrate"], "slab": "The slab was cut from the bulk crystal, with 4 atomic layers. The lowest 2 are held at the bulk's places. Its cell has 8 atoms. ", "method": "Plane-wave PAW DFT, with a dipole correction, a 16×16 k-mesh shifted off Γ and 0.15 eV of Gaussian smearing, from which the energies are extrapolated to none. r²SCAN+rVV10 (cutoff 450 eV) chose the structures. PBEsol (420 eV), rev-vdW-DF2 (420 eV) and RPBE (420 eV) relaxed those again wherever they give a value, with no wider search. All are on r²SCAN+rVV10's lattice. In the DFT code each final energy had a search for lower electronic states with collinear spins, which doesn't try every magnetic order. There is no spin–orbit, zero-point or thermal term, and no vibrations were calculated. The free atom is in each method's lowest state, which needn't be the real atom's.", "search": "Each layer has one atom in the face's smallest cell. It was relaxed from several symmetric places on each of the lowest stacks so far. Each method then relaxed the best again from a shifted start with no symmetry, while the other places may be saddles. The face's smallest cell allows nothing with a longer period, such as a slightly denser or looser layer, a dislocation, a ripple, or an alloy or antiferromagnetic order within a layer, any of which could lie lower. The clean face is unreconstructed too, which favours wetting where the real one reconstructs.", "definitions": "A layer's energy is the best stack's with it less the best without it, for each atom, over the unstrained bulk metal. If the first is negative, a whole layer is lower than large islands on this bare surface, so the metal wets it in equilibrium. If it's positive, this pseudomorphic layer alone doesn't wet.", "known_errors": "This method missed our own mark against measurements. In r²SCAN+rVV10 the first layer's sign gave the observed growth in 29 of 35 pairs, and wrongly said 'wets' in 1 and 'does not wet' in 5, while guessing that metals alone are wetted gets 29. Most of the latter misses are cobalt's. Real growth needn't be in equilibrium, and no nitride or carbide was among those pairs. On twelve of their own faces, metals' layers, which should be zero, were within 0.04 eV of it (about 1% of their cohesive energies). The smallest cell can hold a layer that isn't stable. ", "doubts": ["Some of these results are doubtful; see the notes after them."], "layers'_energies_over_the_bulk_metal_eV": {"layer 1": {"r²SCAN+rVV10": 0.54, "PBEsol": 0.55, "rev-vdW-DF2": 0.51, "RPBE": 0.55}, "layer 2": {"r²SCAN+rVV10": 0.31, "PBEsol": 0.29, "rev-vdW-DF2": 0.27, "RPBE": 0.25}, "layer 3": {"r²SCAN+rVV10": 0.13, "PBEsol": 0.11, "rev-vdW-DF2": 0.14, "RPBE": 0.14}}, "agreement_on_the_sign": {"layer 1": "all 4 methods agree", "layer 2": "all 4 methods agree", "layer 3": "all 4 methods agree"}, "first_layer's_change_of_the_surface_energy_J_per_m2": {"r²SCAN+rVV10": 0.92, "PBEsol": 0.95, "rev-vdW-DF2": 0.88, "RPBE": 0.94}, "first_layer's_binding_against_free_atoms_eV": {"r²SCAN+rVV10": 6.22, "PBEsol": 7.15, "rev-vdW-DF2": 6.83, "RPBE": 5.84}, "free_atom's_unpaired_electrons": {"r²SCAN+rVV10": 5.0, "PBEsol": 5.0, "rev-vdW-DF2": 5.0, "RPBE": 5.0}, "bulk_metal_cohesive_energy_eV": {"r²SCAN+rVV10": 6.76, "PBEsol": 7.7, "rev-vdW-DF2": 7.34, "RPBE": 6.39}, "in_r²SCAN+rVV10": {"surface_cell_ang": [[2.542, -1.695], [1.695, 2.542]], "bulk_metal": "bcc, with a = 3.294 Å", "principal_strains_of_the_layers_percent": {"against its own bcc (100)": [-7.2, -7.2], "against fcc (100) at the same volume per atom": [4.1, 4.1]}, "clean_slab": {"work_function_eV": 4.52}, "with 1 layer": {"neighbours_beneath_from_the_first_layer_up": ["1 C at 2.05 Å, and straight above C at a depth of 2.05 Å"], "top_layer's_other_places_over_this_one_eV": {"2 C at 2.33 Å and 2 Ti at 2.70 Å": 0.68, "1 Ti at 2.54 Å, and straight above Ti at a depth of 2.54 Å": 2.56}, "bader_charges_from_the_first_layer_up_e": [0.28], "Hirshfeld_moments_from_the_first_layer_up_muB": [0.71], "top_layer's_d_band_centre_within_-10_to_8_eV_of_the_Fermi_level_eV": 0.84, "work_function_eV": 4.18, "atoms_ang": ["Ti 0.000 0.000 2.000", "C 2.118 0.424 2.000", "C 0.000 0.000 4.160", "Ti 2.118 0.424 4.160", "Ti 0.000 0.000 6.300", "C 2.118 0.424 6.320", "Ti 2.118 0.424 8.383", "C 0.000 0.000 8.534", "Nb 0.000 0.000 10.586"]}, "with 2 layers": {"neighbours_beneath_from_the_first_layer_up": ["1 C at 2.19 Å, and straight above C at a depth of 2.19 Å", "1 Nb at 2.48 Å"], "bader_charges_from_the_first_layer_up_e": [0.41, -0.14], "Hirshfeld_moments_from_the_first_layer_up_muB": [0.0, 0.0], "top_layer's_d_band_centre_within_-10_to_8_eV_of_the_Fermi_level_eV": 0.77, "work_function_eV": 4.13, "atoms_ang": ["Ti 0.000 0.000 2.000", "C 2.118 0.424 2.000", "C 0.000 0.000 4.160", "Ti 2.118 0.424 4.160", "Ti 0.001 0.000 6.293", "C 2.122 0.424 6.323", "Ti 2.126 0.425 8.387", "C 0.001 0.000 8.531", "Nb 0.129 0.025 10.719", "Nb 2.791 0.557 12.612"]}, "with 3 layers": {"neighbours_beneath_from_the_first_layer_up": ["1 C at 2.14 Å, and straight above C at a depth of 2.14 Å", "1 Nb at 2.69 Å and 2 Nb at 2.96 Å", "1 Nb at 2.46 Å and 2 Nb at 2.85 Å"], "bader_charges_from_the_first_layer_up_e": [0.35, 0.0, -0.06], "Hirshfeld_moments_from_the_first_layer_up_muB": [0.0, 0.0, 0.0], "top_layer's_d_band_centre_within_-10_to_8_eV_of_the_Fermi_level_eV": 0.77, "work_function_eV": 4.08, "atoms_ang": ["Ti 0.000 0.000 2.000", "C 2.118 0.424 2.000", "C 0.000 0.000 4.160", "Ti 2.118 0.424 4.160", "Ti 0.000 0.000 6.294", "C 2.119 0.424 6.322", "Ti 2.118 0.423 8.386", "C 0.001 0.000 8.537", "Nb 2.513 -1.701 10.679", "Nb 4.285 -1.347 12.672", "Nb 5.934 -1.018 14.470"]}}, "notes_on_the_results": {"doubts": ["The program questioned the state or energy of the free atom in PBEsol (fractionally_occupied_shell) and the free atom in rev-vdW-DF2 (fractionally_occupied_shell)."]}, "run_times": ["r²SCAN+rVV10 relaxation of a clean slab (8 atoms): 42 s on 16 vCPUs (AMD EPYC).", "r²SCAN+rVV10 relaxation of whole layers, with the search for lower states, in the DFT code, 13 runs (9 to 11 atoms): 132 to 477 s each on 8 vCPUs (AMD EPYC, Intel Xeon).", "r²SCAN+rVV10 relaxation of whole layers from a shifted start, with no symmetry, in the DFT code, 7 runs (9 to 11 atoms): 70 to 159 s each on 8 vCPUs (AMD EPYC).", "PBEsol relaxation of a clean slab (8 atoms): 7 s on 16 vCPUs (AMD EPYC).", "PBEsol relaxation of whole layers, with the search for lower states, in the DFT code, 3 runs (9 to 11 atoms): 59 to 164 s each on 8 vCPUs (AMD EPYC).", "PBEsol relaxation of whole layers from a shifted start, with no symmetry, in the DFT code, 3 runs (9 to 11 atoms): 38 to 94 s each on 8 vCPUs (AMD EPYC).", "rev-vdW-DF2 relaxation of a clean slab (8 atoms): 9 s on 16 vCPUs (AMD EPYC).", "rev-vdW-DF2 relaxation of whole layers, with the search for lower states, in the DFT code, 3 runs (9 to 11 atoms): 72 to 161 s each on 8 vCPUs (AMD EPYC).", "rev-vdW-DF2 relaxation of whole layers from a shifted start, with no symmetry, in the DFT code, 3 runs (9 to 11 atoms): 36 to 57 s each on 8 vCPUs (AMD EPYC).", "RPBE relaxation of a clean slab (8 atoms): 9 s on 16 vCPUs (AMD EPYC).", "RPBE relaxation of whole layers, with the search for lower states, in the DFT code, 3 runs (9 to 11 atoms): 63 to 139 s each on 8 vCPUs (AMD EPYC).", "RPBE relaxation of whole layers from a shifted start, with no symmetry, in the DFT code, 3 runs (9 to 11 atoms): 66 to 97 s each on 8 vCPUs (AMD EPYC).", "r²SCAN+rVV10 single point of a clean slab, with the search for lower states, in the DFT code (8 atoms): 41 s on 16 vCPUs (AMD EPYC).", "r²SCAN+rVV10 states of a free atom in the DFT code (1 atoms): 89 s on 8 vCPUs (AMD EPYC).", "r²SCAN+rVV10 relaxation of a bulk metal in the DFT code (1 atoms): 10 s on 8 vCPUs (AMD EPYC).", "PBEsol single point of a clean slab, with the search for lower states, in the DFT code (8 atoms): 27 s on 16 vCPUs (AMD EPYC).", "PBEsol states of a free atom in the DFT code (1 atoms): 28 s on 8 vCPUs (AMD EPYC).", "PBEsol relaxation of a bulk metal in the DFT code (1 atoms): 8 s on 8 vCPUs (AMD EPYC).", "rev-vdW-DF2 single point of a clean slab, with the search for lower states, in the DFT code (8 atoms): 26 s on 16 vCPUs (AMD EPYC).", "rev-vdW-DF2 states of a free atom in the DFT code (1 atoms): 267 s on 8 vCPUs (AMD EPYC).", "rev-vdW-DF2 relaxation of a bulk metal in the DFT code (1 atoms): 9 s on 8 vCPUs (AMD EPYC).", "RPBE single point of a clean slab, with the search for lower states, in the DFT code (8 atoms): 24 s on 16 vCPUs (AMD EPYC).", "RPBE states of a free atom in the DFT code (1 atoms): 17 s on 8 vCPUs (AMD EPYC).", "RPBE relaxation of a bulk metal in the DFT code (1 atoms): 8 s on 8 vCPUs (AMD EPYC)."]}